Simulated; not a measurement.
{"formula": "Ra3EuTa2O9", "space_group": "P-3m1", "property": "plasma frequency and Fermi velocity", "method": {"name": "r²SCAN", "program": "The DFT code and BoltzTraP2 26.3.1", "known_error": "In our tests on 28 metals, its plasma frequencies missed the measured ones by 13% in the median and were mostly too high, most of all in the magnets Fe and FeSn, at 1.7 and 2.6 times the measured."}, "notes": ["BoltzTraP2 interpolated the bands from 238 irreducible k-points. The sums over the Fermi surface are at 300 K, without spin–orbit coupling. The plasma frequency is Drude's, unscreened. All electrons are taken to have one mean free path λ, which isn't calculated. Correlations that make electrons heavier are left out.", "r²SCAN puts europium's filled 4f states too high, so the real crystal may be a semiconductor, with no Fermi surface.", "These are the figures of the magnetic order that is given, and can change much with that order.", "The remaining notes are on the crystal's structure and ground state.", "Nearly all the compounds of Ra from which the hull is built are copies of like elements' compounds, so a missing competing phase is likelier than usual.", "r²SCAN can make the volume of a compound of divalent Eu 5% too small.", "r²SCAN can choose the wrong magnetic order in a metal."], "caution": "Some of these results are doubtful; see the notes after them.", "structure": {"cell": {"a": 6.034, "c": 7.488}, "sites": [["Ra", "1a", 0, 0, 0], ["Ra", "2d", "1/3", "2/3", 0.3278], ["Eu", "1b", 0, 0, 0.5], ["Ta", "2d", "1/3", "2/3", 0.8368], ["O", "3e", 0.5, 0, 0], ["O", "6i", 0.1803, 0.8197, 0.6934]], "relaxed_in": "r²SCAN", "starting_structure": "a guess, made by putting other elements into another crystal's structure, with its cell estimated from like compounds, by learned potentials and a fit to DFT's volumes"}, "values": {"plasma_frequency_eV": 0.52, "rms_fermi_velocity_1e5_m_per_s": 1.25, "resistivity_times_mean_free_path_1e-16_ohm_m2": 343, "lowest_plasma_frequency_eV": 0.51, "highest_plasma_frequency_eV": 0.54, "resistivity_times_mean_free_path_along_best_axis_1e-16_ohm_m2": 336, "resistivity_times_mean_free_path_along_worst_axis_1e-16_ohm_m2": 347, "spin_polarisation_of_current_percent": 100}, "ground_state": {"method": "r²SCAN", "program": "dft", "energy_above_hull_meV_per_atom": 0, "magnetic_order": "ferromagnetic", "kind_of_order_is_decided_in_this_method": false}, "notes_on_the_results": {"notes": ["The plasma frequency is 0.51 eV in the ab plane and 0.54 along c, with a root mean square of 0.52.", "The resistivity times λ is 347 × 10⁻¹⁶ Ω m² in the ab plane and 336 along c, with a harmonic mean of 343.", "The mean plasma frequency is 0.52 eV for the majority spin and 0.02 eV for the minority spin, which add in squares. In these sums the two spins have 0.10 and 0.00 states per eV and atom. With one relaxation time, the current's spin polarisation is 100%, in favour of the majority spin.", "In this method it has few carriers, whose number rests on a slight overlap of the bands, so these figures are only rough.", "The remaining notes are on the crystal's structure and ground state.", "The magnetic order is undecided, since the lowest states are too close to rank with confidence.", "r²SCAN puts europium's filled 4f states too high, which often closes a gap, and then makes its magnetic order unreliable. In that functional the crystal's electrons nearly fill whole bands, so the real one may well be a semiconductor.", "Spin–orbit coupling takes the ground state's density of states at the Fermi level from 0.17 to 0.04 per eV per atom."]}, "run_times": {"this_property": ["r²SCAN single point with band energies, 5 runs (15 atoms, 8×8×8 k-mesh, spin-polarised): from 76 s (bands at 101 k-points) to 2.9 min (bands at 320 k-points) on 16 vCPUs (Intel Xeon), summing to 11 min.", "BoltzTraP2, band interpolation and Boltzmann transport, 3 runs (15 atoms, 13 bands): from 4 s (55 irreducible k-points) to 6 s (238 irreducible k-points) on 4 vCPUs (AMD EPYC), summing to 15 s.", "Together these used 3.0 vCPU-hours."]}}